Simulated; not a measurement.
{"reaction": "Rh(EtCp)(chd) + HCOOH → Rh(HCOO)(chd) + EtCpH", "what": "Protolysis in the gas: the HCOO of HCOOH takes the place of EtCp on Rh, and that leaves with its H.", "abbreviations": {"EtCpH": "1-ethylcyclopentadiene, C7H10", "EtCp": "ethylcyclopentadienyl, C7H9", "chd": "1,3-cyclohexadiene, C6H8", "HCOO": "formate"}, "about": "One reaction of two uncharged molecules in the gas. The first is a precursor for atomic layer or chemical vapour deposition, a fragment of one or the product of its earlier exchanges, and the other a co-reactant, etchant, by-product or radical that it may meet. Such reactions run where doses overlap, and are only analogues of those on a surface. The reaction was listed by rule, so the same pair may react faster in another way, and its molecules may never have been made. Each is taken as a monomer, though some, such as BH3 and many of Al's, dimerise. Formulas show which atoms are joined, and no multiple bonds.", "method": {"program": "PySCF 2.15.1, in Gaussian basis sets with density fitting. Elements beyond Kr have scalar-relativistic core potentials, and lighter ones no relativity.", "search": "The learned potential OrbMol-v2 searched each molecule's shapes, conformers and spins. It sought the path from random guesses with the bonds half made, and by drawing the free molecules together, and followed each saddle down on both sides. Isomers of one complex are taken to interconvert freely.", "structures": "The lowest few forms of each molecule and the lowest path's saddles were relaxed in ωB97X-D3(BJ), in def2-TZVP with def2-SVP on C and H. So were that path's intermediates, and the reactants' complex and the deepest one where the potential binds them by over 34 kJ/mol, in one whole spin. That functional also gave the harmonic vibrations (by finite differences), the dipoles, the Mayer bond orders and the Hirshfeld charges, whose free atoms are spherical, spin-restricted Hartree–Fock ones.", "energies": "Single points on those structures in def2-TZVPD, with no counterpoise correction. ωB97M-V is the main method, and each molecule has the spin that is lowest in it. Open shells are unrestricted, and so is a singlet saddle, pair's complex or molecule with a partly filled d shell, where ωB97X-D3(BJ) finds that lower. Those states were tested for stability only in that functional, from which the others start. The d⁰ molecules of Cr, Ru and Os were tested too, unless a doubt says otherwise, but are taken as open shells only where all four functionals prefer that by 8 kJ/mol or more, since exact exchange favours it. Other singlet molecules are restricted and untested. r²SCAN has no exact exchange, and usually puts barriers too low. Spin–orbit coupling is left out, but for the levels of free O, OH and halogen atoms, which are from separate first-order PBE0 runs in our DFT code.", "thermal_terms": "Ideal gases at 1 bar, of rigid rotors with unscaled harmonic vibrations, each in one conformer. The entropy of modes under about 100 cm⁻¹ is damped by Grimme's formula. All the methods share these terms.", "rates": "Transition-state theory from the free reactants over each saddle, with Eckart's tunnelling. That is in series with their meeting, as hard spheres 5 Å across, and with the products' parting, by detailed balance with such a meeting (or for a single product, with its falling apart at kT/h). They're forward rates, in the limit of high pressure, with any complex in a steady state. An error of 10 kJ/mol changes one eightfold at 300 °C. The shared entropies' error can be tenfold too, and isn't in the spread."}, "known_errors": ["Against measurements on small molecules, ωB97M-V missed three of our five marks. Its reaction enthalpies are off by 7 kJ/mol on average (8%) in 27 cases with no transition metal, which passed, and by 20 (24%) in 14 with one, which missed. Its 16 rates of abstraction are off threefold on average, which passed. Its 12 other rates are off twentyfold, and their changes between like cases by 106%, which missed. The worst are its only two of transition metals: Ti(NMe2)4 with NH3 is ten million times too slow, for no known reason, and Fe(CO)4 with H2, which changes spin, 20,000 times too fast. Its 20 activation energies are off by 7 kJ/mol (42%), which missed. In that order CCSD(T), which lacks that Ti case, is off by 6%, 16%, elevenfold, eightfold and 21%. Four more cases have no calculated rate. Nearly all the rates are of silanes and germanes, and none is of Mo, W, Ru, Rh or Ir, nor of an exchange between centres, a silylation, an addition to an oxo or a transfer of O.", "In 47 random cases with a rate, most of them small, a separate search from other random starts gave one over ten times higher in 1 (2%), by 300,000 times, and over ten times lower in 2.", "DFT refines only the potential's lowest saddle for a stage, unless that fails. "], "molecules": {"Rh(EtCp)(chd)": {"spin": "singlet", "reacting_bonds": ["Rh–C 2.21 Å, order 0.38; summed over that group's 5 donor atoms, 1.84"], "charges_e": ["Rh +0.33"], "dipole_D": 0.2, "symmetry_number": 1}, "HCOOH": {"spin": "singlet", "reacting_bonds": ["H–O 0.97 Å, order 0.95"], "dipole_D": 1.52, "symmetry_number": 1}, "Rh(HCOO)(chd)": {"spin": "singlet", "reacting_bonds": ["Rh–O 2.15 Å, order 0.39; summed over that group's 2 donor atoms, 0.77"], "charges_e": ["Rh +0.35"], "dipole_D": 2.93, "symmetry_number": 1}, "EtCpH": {"spin": "singlet", "reacting_bonds": ["H–C 1.11 Å, order 0.92"], "dipole_D": 0.76, "symmetry_number": 1}}, "reaction_enthalpy_at_298_K_kJ_mol": {"ωB97M-V": 95.0, "PW6B95-D3(BJ)": 98.0, "PBE0-D3(BJ)": 101.6, "r²SCAN-D4": 88.0, "range": "13.6 kJ/mol, 14% of their mean size", "signs": "agree"}, "of_which_zero_point_kJ_mol": -3.1, "reaction_entropy_at_298_K_J_mol_K": 22.2, "ωB97M-V_reaction_free_energy_at_1_bar_kJ_mol": {"100 °C": 86.7, "200 °C": 84.5, "300 °C": 82.4, "400 °C": 80.3}, "paths": [{"whole_spin": "singlet", "tries": 208, "path": "The lowest found. A lower one may exist.", "stages": [{"saddle_between": "the reactants' complex and the products' complex, by descents on the potential, whose saddle is like this one", "imaginary_mode_cm-1": "1475i", "enthalpy_over_the_free_reactants_at_298_K_kJ_mol": {"ωB97M-V": 115.5, "PW6B95-D3(BJ)": 117.8, "PBE0-D3(BJ)": 105.6, "r²SCAN-D4": 84.6, "range": "33.2 kJ/mol, 31% of their mean size", "signs": "agree"}, "of_which_zero_point_kJ_mol": -12.0, "entropy_at_298_K_J_mol_K": -173.6, "parting": ["Rh–C 2.27 Å, order 0.41; summed over that group's 5 donor atoms, 0.77", "H–O 1.24 Å, order 0.45"], "forming": ["Rh–O 2.15 Å, order 0.28; summed over that group's 2 donor atoms, 0.31", "H–C 1.40 Å, order 0.44"], "charge_on_the_first_reactants_atoms_e": 0.14, "structure_Å": "Rh 0.00 0.00 0.00; C 3.15 2.03 0.50; H 3.64 2.89 0.01; H 3.86 1.62 1.24; H 2.98 1.24 -0.25; C 1.84 2.45 1.18; H 1.18 2.95 0.45; H 2.06 3.20 1.95; C 1.11 1.31 1.83; C -0.29 1.13 1.95; H -1.04 1.85 1.60; C -0.54 0.09 2.92; H -1.52 -0.29 3.20; C 0.68 -0.36 3.40; H 0.82 -1.17 4.11; C 1.74 0.33 2.69; H 2.74 0.50 3.12; C 0.33 -0.26 -2.05; H 1.24 -0.78 -2.38; C 0.35 1.13 -1.69; H 1.27 1.72 -1.76; C -0.83 1.61 -1.07; H -0.78 2.61 -0.63; C -2.21 1.18 -1.54; H -2.48 1.76 -2.43; H -2.95 1.43 -0.77; C -2.23 -0.33 -1.83; H -2.91 -0.85 -1.13; H -2.62 -0.54 -2.85; C -0.85 -0.95 -1.69; H -0.81 -2.04 -1.69; O 0.45 -1.99 0.70; C 1.60 -2.41 0.93; H 1.78 -3.50 0.80; O 2.60 -1.73 1.31; H 2.18 -0.69 1.84"}], "lowest_complexes_found": [{"what": "the reactants' complex", "enthalpy_over_the_free_reactants_at_298_K_kJ_mol": {"ωB97M-V": -30.6, "PW6B95-D3(BJ)": -29.8, "PBE0-D3(BJ)": -30.6, "r²SCAN-D4": -33.0, "range": "3.2 kJ/mol, 10% of their mean size", "signs": "agree"}, "entropy_at_298_K_J_mol_K": -156.5, "parting": ["Rh–C 2.20 Å, order 0.39; summed over that group's 5 donor atoms, 1.88", "H–O 0.99 Å, order 0.89"], "forming": ["Rh–O 3.50 Å, order 0.00", "H–C 2.54 Å, order 0.03"], "charge_on_the_first_reactants_atoms_e": 0.05}]}], "rates": {"°C": [100, 200, 300, 400], "log10_rate_constant_cm3_per_molecule_and_s": {"ωB97M-V": [-31.2, -27.8, -25.6, -24.0], "PW6B95-D3(BJ)": [-31.5, -28.1, -25.8, -24.1], "PBE0-D3(BJ)": [-30.1, -26.9, -24.8, -23.3], "r²SCAN-D4": [-27.4, -24.8, -23.0, -21.7], "range": [4.1, 3.3, 2.8, 2.4]}, "ωB97M-V_log10_chance_per_collision": [-21.7, -18.4, -16.2, -14.6], "ωB97M-V_limited_at_300_°C_by": "a saddle", "ωB97M-V_tunnelling_factor_at_the_highest_saddle": [3.7, 2.3, 1.7, 1.5]}, "run_times": ["search over shapes, conformers and spins, with the learned potential OrbMol-v2 (31 atoms): 333 s on 16 vCPUs (AMD EPYC).", "ωB97X-D3(BJ) relaxations and vibrations, and single points in four functionals, in PySCF (31 atoms): 4,658 s on 16 vCPUs (AMD EPYC).", "search over shapes, conformers and spins, with the learned potential OrbMol-v2, 3 runs (5 to 19 atoms): 21 to 148 s each on 4 vCPUs (AMD EPYC).", "ωB97X-D3(BJ) relaxations and vibrations, and single points in four functionals, in PySCF, 2 runs (5 to 17 atoms): 63 to 633 s each on 4 vCPUs (AMD EPYC).", "ωB97X-D3(BJ) relaxations and vibrations, and single points in four functionals, in PySCF (19 atoms): 1,552 s on 8 vCPUs (AMD EPYC).", "search for a reaction's path, with the learned potential OrbMol-v2, 2 runs (36 atoms): 2,936 to 4,079 s each on 16 vCPUs (AMD EPYC).", "ωB97X-D3(BJ) saddle search and vibrations, and single points in four functionals, in PySCF (36 atoms): 10,368 s on 16 vCPUs (Intel Xeon).", "ωB97X-D3(BJ) relaxation of a complex, its vibrations, and single points in four functionals, in PySCF (36 atoms): 8,184 s on 16 vCPUs (AMD EPYC)."]}